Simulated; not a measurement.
{"formula": "In5GaS7", "space_group": "P2_1/m", "property": "band gap", "method": {"name": "HSE06, without phonons or spin–orbit coupling, but for the values that name the coupling", "program": "dft", "known_error": "In our tests on 150 semiconductors to which it gave 1 to 4 eV, HSE06 missed the measured gap by 0.3 eV on average, and was up to about 1 eV too narrow in ionic ones."}, "notes": ["Coordinates of k are in the reciprocal axes of the conventional cell."], "structure": {"cell": {"a": 9.117, "b": 3.886, "c": 17.179, "beta": 101.75}, "sites": [["In", "2e", 0.0253, 0.25, 0.105], ["In", "2e", 0.0782, 0.25, 0.6308], ["In", "2e", 0.327, 0.25, 0.9683], ["In", "2e", 0.6435, 0.25, 0.4513], ["In", "2e", 0.8145, 0.25, 0.6884], ["Ga", "2e", 0.4663, 0.25, 0.7805], ["S", "2e", 0.1165, 0.25, 0.8461], ["S", "2e", 0.1674, 0.25, 0.5004], ["S", "2e", 0.2453, 0.25, 0.2273], ["S", "2e", 0.5347, 0.25, 0.0916], ["S", "2e", 0.5592, 0.25, 0.5903], ["S", "2e", 0.7407, 0.25, 0.3173], ["S", "2e", 0.8315, 0.25, 0.9685]], "relaxed_in": "r²SCAN", "starting_structure": "a guess, made by putting other elements into another crystal's structure, and relaxing or resizing it with learned potentials"}, "values": {"band_gap_eV": 1.12, "gap_type": "direct", "valence_top_at": "zone-boundary point k = (0, 0, 0.5)", "conduction_bottom_at": "zone-boundary point k = (0, 0, 0.5)", "least_direct_gap_eV": 1.12, "band_gap_with_spin_orbit_eV": 1.12}, "ground_state": {"method": "r²SCAN", "program": "dft", "energy_above_hull_meV_per_atom": 67, "band_gap_eV": 0.76, "magnetic_order": "none"}, "notes_on_the_results": {"notes": ["Spin–orbit coupling doesn't change the gap in r²SCAN on this structure, and so is taken not to change HSE06's."]}, "run_times": {"this_property": ["HSE06 single point with band energies (26 atoms, 30 k-points, bands at 4 k-points): 52 s on 32 vCPUs (AMD EPYC).", "r²SCAN+SOC single point with band energies (26 atoms, 24 k-points, with a search for the band edges over many further k-points): 32 s on 16 vCPUs (AMD EPYC).", "Together these used 36 vCPU-minutes.", "Of these, the runs added for a study of the band edges with spin–orbit coupling (methods run: r²SCAN+SOC) used 8.5 vCPU-minutes.", "A calculation may also rest on runs that weren't added for it."]}}